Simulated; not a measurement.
{"series": "Adsorption of ZrCp(NMe2)3 on H-ended Si", "what_changes": "the face", "about": "These values are gathered from the members' own records, and the series may have further members that aren't given here. A pair of members is compared in the methods that have both. The methods disagree on it if two put it in opposite orders, each by more than any stated margin, and it's otherwise too close to tell if one is within that margin. Signs are counted likewise. A percentage is null where the mean size is within the margin. Agreement between methods doesn't show that they're right.", "quantities": [{"quantity": "adsorption energy, in eV", "methods_and_checks": ["Plane-wave PAW DFT, with one adsorbate in a periodic slab's cell. A learned potential proposed the poses, r²SCAN+rVV10 relaxed the best, and the other functionals took its lowest structure, which they relaxed again on metals and left as it was elsewhere, so another form may be lower in them. Each value is for the lowest structure found in which the adsorbate stays whole, counted from the clean slab and the free adsorbate, and is negative for binding. A member that reacted in every start, or in effect in its lowest structure, is missing. Reactions weren't searched for and no barrier was calculated, so a member with no remark on a lower product may be only metastable too. Members can also differ in their cell, as each one's coverage shows, and unlike surfaces in their slab's thickness and in how fully they're ended."], "members": [{"member": "Si(100)-(2×1), with one H on each dimer atom", "note": "0.8 per nm²; no bond to the surface; its class is unchecked against measurements", "r²SCAN+rVV10": -0.68, "rev-vdW-DF2": -0.64, "RPBE-D3": -0.62, "HSE06-D3": -0.82, "ωB97M-V": -0.82}, {"member": "Si(110), with one H on each top Si atom", "note": "0.8 per nm²; no bond to the surface; its class is unchecked against measurements", "r²SCAN+rVV10": -0.6, "rev-vdW-DF2": -0.59, "RPBE-D3": -0.59, "HSE06-D3": -0.72, "ωB97M-V": -0.73}, {"member": "Si(111), with one H on each top Si atom", "note": "0.9 per nm²; no bond to the surface; its class is unchecked against measurements", "r²SCAN+rVV10": -0.58, "rev-vdW-DF2": -0.58, "RPBE-D3": -0.6, "HSE06-D3": -0.75, "ωB97M-V": -0.7}], "agreement": {"margin": 0.05, "all methods": {"on_each_member's_sign": {"agree": 3, "disagree": 0}, "on_each_pair's_order": {"agree": 0, "disagree": 0, "too_close_to_tell": 3}}, "rev-vdW-DF2 against r²SCAN+rVV10": {"on_each_member's_sign": {"agree": 3, "disagree": 0}, "on_each_pair's_order": {"agree": 1, "disagree": 0, "too_close_to_tell": 2}, "mean_difference": 0.0167, "mean_absolute_difference_as_percent_of_the_mean_size": 2.7, "mean_absolute_difference_in_changes_between_members_as_percent_of_their_mean_size": 40.0}, "RPBE-D3 against r²SCAN+rVV10": {"on_each_member's_sign": {"agree": 3, "disagree": 0}, "on_each_pair's_order": {"agree": 0, "disagree": 0, "too_close_to_tell": 3}, "mean_difference": 0.0167, "mean_absolute_difference_as_percent_of_the_mean_size": 4.8, "mean_absolute_difference_in_changes_between_members_as_percent_of_their_mean_size": 80.0}, "HSE06-D3 against r²SCAN+rVV10": {"on_each_member's_sign": {"agree": 3, "disagree": 0}, "on_each_pair's_order": {"agree": 2, "disagree": 0, "too_close_to_tell": 1}, "mean_difference": -0.143, "mean_absolute_difference_as_percent_of_the_mean_size": 23.1, "mean_absolute_difference_in_changes_between_members_as_percent_of_their_mean_size": 50.0}, "ωB97M-V against r²SCAN+rVV10": {"on_each_member's_sign": {"agree": 3, "disagree": 0}, "on_each_pair's_order": {"agree": 2, "disagree": 0, "too_close_to_tell": 1}, "mean_difference": -0.13, "mean_absolute_difference_as_percent_of_the_mean_size": 21.0, "mean_absolute_difference_in_changes_between_members_as_percent_of_their_mean_size": 20.0}}}]}